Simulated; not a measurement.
{"material": "Ibam Ba₂ZnSb₂(110) on P4/mmm Ca₃BN₃(100)", "family": "junctions of semiconductors and insulators", "design": {"substrate": "Ca3BN3", "film": "Ba2ZnSb2", "fit": 1}, "method": "One abrupt interface between two stoichiometric slabs in vacuum, at 0 K, with the film strained to the substrate. Indices are on the axes of each space group's standard setting. Each crystal was relaxed beforehand in r²SCAN+rVV10 in VASP. The learned potential PET-MAD ranked its faces and endings, and with D3 chose the arrangement, and but for magnetic metals and some other magnets set the film's thinning and inner displacements and each slab's far face, which DFT holds as they are. r²SCAN+rVV10 in our DFT code (PAW, 480 eV, dipole correction) relaxed up to 6 Å on each side of the interface, and the same atoms of each slab alone, for up to three pairs of endings. The values are those of the pair with the highest work of separation less the cost of its two cuts, which is the potential's less what the bare slabs gain in DFT. Band edges are those of the unstrained bulk crystals in HSE06, plus any spin–orbit shift from r²SCAN in VASP, lined up by the atoms' potentials in each slab's middle, and followed to the interface along any field there.", "check_against_measurements": {"summary": "The valence offsets were compared with published measurements on 103 pairs, whatever face was measured, and the conduction offsets on 40, many of them derived from measured gaps. They were 0.91 and 0.93 eV off (root mean square). Half of the valence offsets were within 0.38 eV, but 19 missed by over 1 eV, and the worst by 3.9 eV. Sorted afterwards, those with a face that is said to be made neutral by a partly filled plane, or with a warning of a field, did no better than predicting no change, and those with a gap of over 6 eV were about 1.2 eV off. The work and the dipole are unchecked. About a fifth of the library was added after this comparison: most of its magnets, ordered alloys and semimetals, every crystal of over 24 atoms, and those with Pr, Nd or a noble gas.", "properties": {"valence offset": {"bar": "missed, with a mean error in a change of 0.92 eV, against a bar of 0.35 and 1.76 for predicting no change", "least_change_taken_as_resolved": "0.95 eV"}, "conduction offset": {"bar": "missed, with a mean error in a change of 0.70 eV, against a bar of 0.35 and 1.42 for predicting no change", "least_change_taken_as_resolved": "0.95 eV"}}}, "known_limit": "Our DFT code often warns that a k-mesh, which is shifted off Γ, lacks the crystal's symmetry. For 107 bulk crystals with that warning, the HSE06 gaps were within 0.1 eV of VASP's. Its effect on the slabs is untested.", "warnings": ["Nothing tests how far the two crystals would react in time, or whether this interface could be grown. Other faces, endings or oxygen contents can give very different values."], "caution": "Some of these results are doubtful; see the notes after them.", "substrate": {"formula": "Ca3BN3", "space_group": "P4/mmm", "lattice_lengths_A": [3.545, 3.545, 8.099], "face": "(100)", "cells_in_the_ending": 2, "outer_planes_before_relaxing": "Ca₂N, Ca₂B₂N₄ at 1.8 Å", "on_the_relaxed_bare_face": "each element's outermost atom lies at a depth of 0.0 Å for Ca, 0.1 Å for N and 1.6 Å for B", "hse06_gap_eV": 1.29, "r2scan_rvv10_gap_without_spin_orbit_coupling_eV": 0.79, "spin_orbit_coupling_included": false, "bare_ionisation_energy_eV": 2.17, "bare_electron_affinity_eV": 0.87}, "film": {"formula": "Ba2ZnSb2", "space_group": "Ibam", "lattice_lengths_A": [7.205, 14.174, 6.968], "face": "(110)", "cells_in_the_ending": 1, "outer_planes_before_relaxing": "Ba, Sb at 0.8 Å, Ba at 1.8 Å, Sb at 2.2 Å", "on_the_relaxed_bare_face": "each element's outermost atom lies at a depth of 0.0 Å for Ba, 0.6 Å for Sb and 2.6 Å for Zn", "note": "The lattice lengths are the unstrained crystal's, and the bare levels the strained film's.", "hse06_gap_eV": 0.62, "r2scan_rvv10_gap_without_spin_orbit_coupling_eV": 0.56, "spin_orbit_coupling_included": true, "bare_ionisation_energy_eV": 2.65, "bare_electron_affinity_eV": 2.03}, "fit": "1 cell of Ba₂ZnSb₂(110) on 2 of Ca₃BN₃(100), with [001] along [010], in 57.4 Å² and 138 atoms; the film is strained by +1.9% and +1.7% in the plane and −1.1% along its normal", "values": {"valence_offset_eV": 0.25, "conduction_offset_eV": -0.43, "work_of_separation_J_per_m2": 0.77, "shortest_distance_across_A": 2.59, "interface_dipole_eV": 0.73, "alignment": "straddling (type I), with the lower conduction edge in Ba₂ZnSb₂ and the higher valence edge in Ba₂ZnSb₂"}, "standard_errors": {}, "definitions": {"valence_offset_eV": "The film's valence edge less the substrate's.", "conduction_offset_eV": "The film's conduction edge less the substrate's.", "work_of_separation_J_per_m2": "The energy to part the interface into two relaxed slabs, with the film still strained.", "shortest_distance_across_A": "The shortest distance between an atom of the substrate and one of the film.", "interface_dipole_eV": "How far joining raises the film's levels against the substrate's, from where a common vacuum level puts them."}, "search": ["the learned potential PET-MAD, with D3's dispersion, relaxed 32 placings, and has a work of separation of 0.65 J/m² for this one", "Ca₃BN₃(100) is made neutral by a partly filled outer plane, and ends, before relaxing and in 2 cells of its face, in Ca₂N, Ca₂B₂N₄ at 1.8 Å", "Ba₂ZnSb₂ ends, before relaxing and in one cell of its face, in Ba, Sb at 0.8 Å, Ba at 1.8 Å, Sb at 2.2 Å"], "other_endings": [], "bonding": "shortest distance across 2.59 Å (Ba–N, the film's atom first); contacts within 1.17 times their covalent radii and 0.7 Å of both atoms' shortest: Ba–N 5.2 per nm² at 2.59–3.15 Å, Ba–B 1.7 per nm² at 2.89 Å, Sb–Ca 5.2 per nm² at 3.00–3.40 Å", "structure": {"cell_A": [[-7.089, 0.0, 0.0], [-3.545, -8.099, 0.0], [0.0, 0.0, 64.0]], "symbols": "Ca N Ca Ca B N N Ca B N N Ca Ca N Ca Ca N Ca B N N Ca B N N Ca Ca N Ca Ca N Ca B N N Ca B N N Ca Ca N Ca Ca N Ca B N N Ca B N N Ca Ca N Ca Ca N Ca B N N Ca B N N Ca Ca N Ca Ca N Ca B N N Ca B N N Ca Ca N Ca Ca N Ca B N N Ca B N N Ca Ca N Ba Sb Ba Sb Zn Zn Sb Ba Sb Ba Ba Sb Ba Sb Zn Zn Sb Ba Sb Ba Ba Sb Ba Sb Zn Zn Sb Ba Sb Ba Ba Sb Ba Sb Zn Zn Sb Ba Sb Ba", "substrate_atoms": 98, "positions_from_the_learned_potential_A": [[-1.77, -2.16, 6.98], [-5.31, -8.09, 7.09], [-5.31, -5.93, 6.98], [-0.08, -0.0, 8.72], [-7.09, -4.05, 8.59], [-7.19, -2.71, 8.62], [-6.99, -5.39, 8.63], [-7.01, -8.09, 8.72], [-3.54, -4.05, 8.59], [-3.45, -2.7, 8.62], [-3.64, -5.39, 8.63], [-1.77, -2.29, 10.4], [-8.86, -5.82, 10.23], [-5.32, -8.1, 10.41], [-5.32, -2.28, 10.23], [-5.31, -5.81, 10.4], [-8.86, -8.1, 10.25], [-7.08, -0.0, 12.13], [-7.09, -4.05, 12.13], [-7.07, -2.7, 12.13], [-7.11, -5.39, 12.13], [-3.56, -0.0, 12.13], [-3.54, -4.05, 12.13], [-3.56, -2.7, 12.13], [-3.53, -5.39, 12.13], [-1.77, -2.25, 13.87], [-8.86, -5.85, 13.87], [-1.77, 0.0, 13.87], [-5.32, -2.25, 13.87], [-5.32, -5.85, 13.87], [-5.32, 0.0, 13.87], [0.0, 0.0, 15.65], [-7.09, -4.05, 15.65], [-7.09, -2.7, 15.65], [-7.09, -5.4, 15.65], [-3.54, 0.0, 15.65], [-3.54, -4.05, 15.65], [-3.54, -2.7, 15.65], [-3.54, -5.4, 15.65], [-1.77, -2.25, 17.42], [-8.86, -5.85, 17.42], [-1.77, 0.0, 17.42], [-5.32, -2.25, 17.42], [-5.32, -5.85, 17.42], [-5.32, 0.0, 17.42], [0.0, 0.0, 19.19], [-7.09, -4.05, 19.19], [-7.09, -2.7, 19.19], [-7.09, -5.4, 19.19], [-3.54, 0.0, 19.19], [-3.54, -4.05, 19.19], [-3.54, -2.7, 19.19], [-3.54, -5.4, 19.19], [-1.77, -2.25, 20.96], [-8.86, -5.85, 20.96], [-1.77, 0.0, 20.96], [-5.32, -2.25, 20.96], [-5.32, -5.85, 20.96], [-5.32, 0.0, 20.96], [0.0, 0.0, 22.74], [-7.09, -4.05, 22.74], [-7.09, -2.7, 22.74], [-7.09, -5.4, 22.74], [-3.54, 0.0, 22.74], [-3.54, -4.05, 22.74], [-3.54, -2.7, 22.74], [-3.54, -5.4, 22.74], [-1.77, -2.25, 24.51], [-8.86, -5.85, 24.51], [-1.77, 0.0, 24.51], [-5.32, -2.25, 24.51], [-5.32, -5.85, 24.51], [-5.32, 0.0, 24.51], [-3.55, -8.09, 26.25], [-7.09, -4.05, 26.25], [-7.12, -2.7, 26.28], [-7.07, -5.39, 26.21], [-7.08, -8.09, 26.26], [-3.55, -4.03, 26.27], [-3.54, -2.68, 26.28], [-3.55, -5.38, 26.26], [-1.78, -2.25, 28.13], [-8.82, -5.78, 27.92], [-5.32, -8.08, 28.18], [-5.36, -2.27, 27.99], [-5.32, -5.81, 28.12], [-8.83, -8.06, 28.04], [-10.52, -8.0, 29.67], [-7.07, -3.72, 29.7], [-7.06, -2.38, 29.76], [-7.1, -5.04, 29.49], [-3.62, -0.25, 29.74], [-3.58, -4.06, 29.81], [-3.77, -2.74, 29.82], [-3.44, -5.41, 29.82], [-8.54, -5.79, 31.15], [-5.75, -2.03, 31.66], [-8.66, -8.01, 31.56], [-7.82, -3.73, 57.02], [-4.27, -3.69, 56.47], [-4.27, -0.39, 55.32], [-0.73, -1.06, 55.02], [-2.56, -3.09, 54.4], [-5.98, -3.09, 54.4], [-7.81, -5.16, 53.9], [-4.27, -5.88, 53.56], [-4.27, -2.37, 52.4], [-7.81, -2.3, 51.7], [-7.81, -7.18, 50.87], [-4.27, -7.13, 50.12], [-4.27, -3.68, 49.11], [-7.81, -4.33, 48.7], [-9.59, -6.4, 48.1], [-6.03, -6.41, 48.11], [-4.27, -0.39, 47.51], [-0.72, -1.04, 47.11], [-4.27, -5.68, 46.09], [-7.81, -5.63, 45.34], [-4.27, -2.41, 44.52], [-7.81, -2.36, 43.77], [-4.27, -7.0, 42.75], [-7.81, -7.65, 42.34], [-6.05, -1.63, 41.75], [-2.49, -1.64, 41.75], [-4.27, -3.71, 41.16], [-7.81, -4.36, 40.75], [-0.73, -0.9, 39.73], [-4.27, -0.86, 38.99], [-4.27, -5.73, 38.16], [-7.85, -5.7, 37.46], [-7.82, -2.27, 36.41], [-4.29, -2.97, 35.78], [-6.08, -5.1, 35.49], [-2.5, -5.03, 35.43], [-4.27, -7.16, 34.99], [-7.9, -7.8, 34.14], [-7.72, -4.18, 33.53], [-4.43, -4.99, 32.62]], "relaxed_positions_A": [[-1.77, -2.16, 6.98], [-5.31, -8.09, 7.09], [-5.31, -5.93, 6.98], [-0.08, -0.0, 8.72], [-7.09, -4.05, 8.59], [-7.19, -2.71, 8.62], [-6.99, -5.39, 8.63], [-7.01, -8.09, 8.72], [-3.54, -4.05, 8.59], [-3.45, -2.7, 8.62], [-3.64, -5.39, 8.63], [-1.77, -2.29, 10.4], [-8.86, -5.82, 10.23], [-5.32, -8.1, 10.41], [-5.32, -2.28, 10.23], [-5.31, -5.81, 10.4], [-8.86, -8.1, 10.25], [-7.08, -0.0, 12.13], [-7.09, -4.05, 12.13], [-7.07, -2.7, 12.13], [-7.11, -5.39, 12.13], [-3.56, -0.0, 12.13], [-3.54, -4.05, 12.13], [-3.56, -2.7, 12.13], [-3.53, -5.39, 12.13], [-1.77, -2.25, 13.87], [-8.86, -5.85, 13.87], [-1.77, 0.0, 13.87], [-5.32, -2.25, 13.87], [-5.32, -5.85, 13.87], [-5.32, 0.0, 13.87], [0.0, 0.0, 15.65], [-7.09, -4.05, 15.65], [-7.09, -2.7, 15.65], [-7.09, -5.4, 15.65], [-3.54, 0.0, 15.65], [-3.54, -4.05, 15.65], [-3.54, -2.7, 15.65], [-3.54, -5.4, 15.65], [-1.77, -2.25, 17.42], [-8.86, -5.85, 17.42], [-1.77, 0.0, 17.42], [-5.32, -2.25, 17.42], [-5.32, -5.85, 17.42], [-5.32, 0.0, 17.42], [0.0, 0.0, 19.19], [-7.09, -4.05, 19.19], [-7.09, -2.7, 19.19], [-7.09, -5.4, 19.19], [-3.54, 0.0, 19.19], [-3.54, -4.05, 19.19], [-3.54, -2.7, 19.19], [-3.54, -5.4, 19.19], [-1.77, -2.25, 20.96], [-8.86, -5.85, 20.96], [-1.77, 0.0, 20.96], [-5.32, -2.25, 20.96], [-5.32, -5.85, 20.96], [-5.32, 0.0, 20.96], [0.0, 0.0, 22.74], [-7.09, -4.05, 22.74], [-7.09, -2.7, 22.74], [-7.09, -5.4, 22.74], [-3.54, 0.0, 22.74], [-3.54, -4.05, 22.74], [-3.54, -2.7, 22.74], [-3.54, -5.4, 22.74], [-1.77, -2.25, 24.51], [-8.86, -5.85, 24.51], [-1.77, 0.0, 24.51], [-5.32, -2.25, 24.51], [-5.32, -5.85, 24.51], [-5.32, 0.0, 24.51], [-3.55, -8.09, 26.23], [-7.08, -4.07, 26.24], [-7.1, -2.72, 26.28], [-7.06, -5.41, 26.21], [-7.07, -8.14, 26.29], [-3.55, -4.05, 26.26], [-3.54, -2.71, 26.23], [-3.55, -5.4, 26.28], [-1.71, -2.3, 28.12], [-8.79, -5.82, 27.92], [-5.34, -8.12, 28.18], [-5.37, -2.34, 28.04], [-5.36, -5.84, 28.16], [-8.81, -8.12, 28.06], [-10.52, -8.01, 29.58], [-7.1, -3.61, 29.87], [-7.04, -2.27, 29.99], [-7.14, -4.9, 29.5], [-3.67, -0.49, 29.84], [-3.45, -4.22, 29.62], [-3.58, -2.9, 29.56], [-3.4, -5.56, 29.78], [-8.56, -5.9, 31.17], [-6.85, -1.28, 32.23], [-8.6, -8.11, 31.69], [-7.88, -3.71, 56.85], [-4.34, -3.67, 56.31], [-4.34, -0.38, 55.15], [-0.79, -1.04, 54.85], [-2.63, -3.07, 54.23], [-6.05, -3.07, 54.23], [-7.88, -5.15, 53.73], [-4.34, -5.87, 53.4], [-4.34, -2.36, 52.24], [-7.88, -2.29, 51.53], [-7.88, -7.17, 50.7], [-4.34, -7.12, 49.96], [-4.34, -3.66, 48.94], [-7.88, -4.31, 48.53], [-9.66, -6.39, 47.94], [-6.1, -6.39, 47.94], [-4.34, -0.37, 47.35], [-0.79, -1.02, 46.94], [-4.34, -5.66, 45.92], [-7.88, -5.61, 45.18], [-4.34, -2.39, 44.35], [-7.88, -2.34, 43.61], [-4.34, -6.99, 42.59], [-7.88, -7.64, 42.18], [-6.12, -1.61, 41.59], [-2.56, -1.62, 41.59], [-4.34, -3.7, 40.99], [-7.88, -4.35, 40.59], [-0.79, -0.89, 39.57], [-4.34, -0.84, 38.82], [-4.34, -5.72, 38.0], [-7.9, -5.71, 37.28], [-7.89, -2.23, 36.32], [-4.36, -2.9, 35.78], [-6.11, -5.0, 35.27], [-2.58, -4.99, 35.21], [-4.3, -7.01, 34.46], [-7.74, -7.79, 34.12], [-7.87, -4.05, 33.43], [-4.54, -4.14, 32.29]], "largest_force_eV_per_A": 0.062}, "notes_on_the_results": {"warnings": ["Ca₃BN₃'s bare levels, and so the dipole, are those of its partly filled plane, and may be far from a real surface's. So may the line-up, where the crystals hardly bond.", "The joined cell has rearranged, moving an atom of Ca in Ca₃BN₃ by 1.9 Å, and another search could end elsewhere."]}, "run_times": ["structure search with the learned potential PET-MAD and D3 (138 atoms): 324 s on 16 vCPUs (AMD EPYC).", "r²SCAN+rVV10 potentials and edges of a bulk crystal in our DFT code, 2 runs (7 to 10 atoms): 4 to 10 s each on 16 vCPUs (AMD EPYC).", "HSE06 band edges of a bulk crystal in our DFT code, 2 runs (7 to 10 atoms): 16 to 20 s each on 16 vCPUs (AMD EPYC, Intel Xeon).", "r²SCAN+rVV10 relaxation of a slab in our DFT code, 3 runs (40 to 138 atoms): 39 to 982 s each on 16 vCPUs (AMD EPYC).", "r²SCAN+rVV10 single point of a slab in our DFT code, 3 runs (40 to 138 atoms): 31 to 423 s each on 16 vCPUs (AMD EPYC)."]}